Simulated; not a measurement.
{"property": "ideal shear strength", "host": "BAs", "host_structure": "zinc-blende", "load": "shear on (1 1 1) along [1 1 -2]", "hydrostatic_pressure_GPa": 4, "series": ["The ideal strength of zinc-blende BAs in shear on (1 1 1) along [1 1 -2], by pressure"], "definition": "The crystal's (1 1 1) planes, whose normal is z, are sheared evenly towards [1 1 -2], which is x, with its atoms and the other five stresses relaxed. The pressure, which is negative in tension, is applied first and kept. Strains are from that state, and stresses are beyond it. The ideal strength is the first peak of the true stress against the engineering strain, along a path that keeps the cell's periodicity and the symmetry that the load leaves. It is an upper bound for a crystal with no defects, and real ones usually fail far below it.", "method": "r²SCAN, PBEsol and RPBE each relaxed the crystal and followed its own path, in VASP 6.6.1 (a patched build), in a cell of 2 atoms with 10,648 k-points and Gaussian smearing of 0.1 eV. All values are from plane waves to 600 eV and the PAW datasets B_GW and As_d. Stresses were corrected for the basis's Pulay stress. An optimiser of ours relaxed whatever the load's symmetry leaves free, until what was left should change the stress by about 1% or 0.02 GPa, though a point, even the peak, can be some 6% high where the crystal is about to give way. The highest point was then nudged, within that symmetry, and relaxed again more tightly. A fall of under 2% or 0.03 GPa isn't counted as a peak. The peak is the highest calculated point, so its strain can be off by half a step, and its stress can be about 2% low. HSE06 is a single point at r²SCAN's peak, on 216 k-points. Its stress is the slope of its energy along that path, with r²SCAN's change to the finer mesh added, so it only estimates its own peak. The runs had no spin, and at the highest stress a start from parallel moments found no lower state. r²SCAN's path was tested near its highest stress, and further back if it was unstable there. The test took the phonons by finite displacements (Phonopy), at the 16 wavevectors of a supercell of 32 atoms with 108 k-points, and long waves in every direction from the elastic constants under that stress. It misses instabilities at other wavevectors, and any that has healed by that strain. Wavevectors are in the conventional cell's reciprocal vectors. Gaps are those on the k-mesh. There is no spin–orbit coupling, zero-point motion or temperature.", "known_errors": "Values of this sort haven't been checked against measurements. In a sample of cases, a finer k-mesh with less smearing moved most peaks by under 1%, but several metals' by up to 7%. Where a curve pauses, the mesh can also decide whether that pause counts as the first peak, and so change the value severalfold. Single points in a second code, our DFT code, on the same structures gave most peak stresses within 2%, and all over 1 GPa within 6%. Where PBEsol's peak was estimated in the same way as HSE06's, as a test, it missed that functional's own by 1% at the median, but by over 10% in a few cases.", "doubts": ["Some of these results are doubtful; see the notes after them."], "peak_stress_GPa": {"r2SCAN": 21.6, "PBEsol": 18.6, "RPBE": 18.5, "HSE06": 23.7}, "agreement": "The methods span 5.2 GPa, or 25% of their mean size.", "strain_at_the_peak_percent": {"r2SCAN": 49.0, "PBEsol": 45.5, "RPBE": 42.0}, "how_the_path_ends": {"r2SCAN, PBEsol and RPBE": "The stress passes through a smooth peak."}, "earlier_instability": "In r²SCAN no tested phonon or long wave is clearly unstable at a strain of 35.0%, where the stress is 97% of its highest.", "unstrained_crystal": {"space_group": "F-43m (216)", "conventional_cell_to_which_the_indices_refer": {"r2SCAN": {"a_ang": 4.743}, "PBEsol": {"a_ang": 4.724}, "RPBE": {"a_ang": 4.791}}, "structure_r2SCAN": {"cell_ang": [[-0.968, 1.677, 2.739], [-0.968, -1.677, 2.739], [1.936, 0.0, 2.739]], "atoms_ang": ["B 0.000 0.000 0.000", "As 0.000 0.000 2.054"]}}, "path_r2SCAN": {"columns": ["strain_percent", "stress_GPa", "enthalpy_meV_per_atom", "volume_change_percent", "strain_along_z_percent", "the_B–As_bond_that_stretches_most_ang", "gap_eV"], "rows": ["0.0 | 0.0 | 0.0 | 0.0 | 0.0 | 2.054 | 1.34", "1.4 | 1.75 | 1.0 | 0.0 | 0.0 | 2.054 | 1.15", "3.5 | 4.25 | 6.3 | 0.0 | 0.0 | 2.055 | 0.87", "7.0 | 8.08 | 24.5 | 0.0 | 0.2 | 2.06 | 0.4", "10.5 | 11.4 | 53.4 | 0.0 | 0.3 | 2.066 | 0.0", "14.0 | 14.1 | 91.2 | 0.0 | 0.5 | 2.076 | 0.0", "17.5 | 16.0 | 136.0 | -0.2 | 0.6 | 2.086 | 0.0", "21.0 | 17.6 | 186.2 | -0.3 | 0.8 | 2.097 | 0.0", "24.5 | 18.7 | 240.5 | -0.6 | 0.9 | 2.11 | 0.0", "28.0 | 19.7 | 298.0 | -0.9 | 0.9 | 2.123 | 0.0", "31.5 | 20.2 | 357.6 | -1.2 | 0.9 | 2.138 | 0.0", "35.0 | 20.9 | 418.8 | -1.6 | 0.9 | 2.153 | 0.0", "38.5 | 21.2 | 481.0 | -2.0 | 0.9 | 2.169 | 0.0", "42.0 | 21.5 | 543.3 | -2.2 | 0.8 | 2.187 | 0.0", "45.5 | 21.5 | 605.7 | -2.6 | 0.8 | 2.205 | 0.0", "49.0 | 21.6 | 667.8 | -2.8 | 0.8 | 2.226 | 0.0", "52.5 | 21.4 | 729.0 | -3.1 | 0.8 | 2.249 | 0.0", "56.0 | 21.1 | 788.9 | -3.4 | 0.7 | 2.278 | 0.0"]}, "tests_of_stability_r2SCAN": {"columns": ["strain_percent", "lowest_phonon", "stiffness_of_the_softest_long_wave_GPa"], "rows": ["35.0 | 3.96 THz at q = (0, 0.5, -0.5) | 11.3"]}, "path_PBEsol_strain_percent_and_stress_GPa": "0.0 0.0; 1.4 1.63; 3.5 3.97; 7.0 7.53; 10.5 10.5; 14.0 12.7; 17.5 14.4; 21.0 15.5; 24.5 16.5; 28.0 17.1; 31.5 17.6; 35.0 18.0; 38.5 18.3; 42.0 18.4; 45.5 18.6; 49.0 18.5; 52.5 18.4; 56.0 17.8", "path_RPBE_strain_percent_and_stress_GPa": "0.0 0.0; 1.4 1.59; 3.5 3.85; 7.0 7.33; 10.5 10.4; 14.0 12.8; 17.5 14.5; 21.0 15.8; 24.5 16.7; 28.0 17.5; 31.5 17.8; 35.0 18.3; 38.5 18.4; 42.0 18.5; 45.5 18.3; 49.0 18.4; 52.5 18.2; 56.0 17.9", "at_the_highest_stress_r2SCAN": {"space_group": "Cm (8)", "stresses_xx_yy_zz_yz_xz_xy_GPa_tension_positive": [-0.04, 0.03, 0.03, 0.0, 21.6, 0.0], "bonds_in_the_cell_with_their_lengths_unstrained_and_here_ang": ["1 B–As: 2.05 to 2.23", "1 B–As: 2.05 to 2.22", "2 B–As: 2.05 to 2.02"], "structure": {"cell_ang": [[0.433, 1.722, 2.761], [0.433, -1.722, 2.761], [3.16, 0.0, 2.761]], "atoms_ang": ["B -0.047 0.000 0.068", "As 1.054 0.000 2.002"]}}, "gaps_there_on_HSE06's_mesh_eV": {"HSE06": 0.0, "r2SCAN": 0.0}, "notes_on_the_results": {"doubts": ["The peak is far out, so a distortion that the path forbids may well set in much earlier."]}, "run_times": ["r²SCAN relaxation of the crystal, in VASP, 2 runs (2 atoms): 58 to 215 s each on 16 vCPUs (AMD EPYC).", "r²SCAN relaxations along the path, in VASP, 3 runs (2 atoms): 1,396 to 1,476 s each on 16 vCPUs (AMD EPYC).", "r²SCAN single point at the peak, and a trial of moments, in VASP (2 atoms): 437 s on 16 vCPUs (AMD EPYC).", "HSE06 single point at the peak, in VASP (2 atoms): 475 s on 32 vCPUs (AMD EPYC).", "r²SCAN single point at the peak, in VASP (2 atoms): 11 s on 16 vCPUs (AMD EPYC).", "r²SCAN phonons and stiffness of the unstrained crystal, in VASP (32 atoms): 1,911 s on 32 vCPUs (AMD EPYC).", "r²SCAN phonons and stiffness of the strained crystal, in VASP (32 atoms): 3,920 s on 32 vCPUs (Intel Xeon).", "PBEsol relaxation of the crystal, in VASP (2 atoms): 34 s on 16 vCPUs (Intel Xeon).", "PBEsol relaxations along the path, in VASP, 2 runs (2 atoms): 655 to 1,211 s each on 16 vCPUs (AMD EPYC).", "RPBE relaxation of the crystal, in VASP (2 atoms): 24 s on 16 vCPUs (AMD EPYC).", "RPBE relaxations along the path, in VASP, 2 runs (2 atoms): 1,175 to 1,208 s each on 16 vCPUs (AMD EPYC)."]}